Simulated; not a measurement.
{"property": "segregation of a dopant, solute or vacancy to a planar fault", "host": "NiAl", "host_structure": "B2", "fault": "antiphase boundary on (1 1 2), with a shift of 1/2[1 1 -1]", "guest": "Ti on a site of Ni", "series": ["Guests on sites of Ni at the antiphase boundary on (1 1 2), with a shift of 1/2[1 1 -1] in B2 NiAl"], "definition": "A segregation energy is that of the cell with the guest at a site, less that with it at the reference, 12.3 Å from the fault's middle. A negative one means that the fault binds the guest.", "method": "r²SCAN, with plane waves and PAW, in a fixed periodic cell of 168 sites, in which the faults lie 25 Å apart and the guest 8.1 Å from its images. The learned potential PET-MAD, which knows no charge, relaxed 15 starts, with the guest or its neighbours pushed off each site. r²SCAN relaxed every atom, from each ideal site, keeping each start's symmetry. The plane waves faded out smoothly about a cutoff of 480 eV, with Gaussian smearing of 0.2 eV, and energies are taken to zero width. It was relaxed on 3×3×1 k-points, and its energy is on 9×7×2. The DFT code's search for lower electronic states ran on each final structure, on the coarser mesh, and included magnetic ones. PBEsol and RPBE repeated the main sites as single points on r²SCAN's structures, at 360 and 360 eV. The structures were scaled by 0.999 for PBEsol and 1.018 for RPBE, which brings the pure host to that functional's own volume. There is no spin–orbit coupling, and no vibration or temperature. Neighbours are listed out to 3.03 Å, or to 1.22 times the nearest one's distance if that is more. The ideal sites, and any forms of the potential's, were relaxed both from a moment of 2 μB on the guest and from none.", "known_errors": "These segregation energies haven't been checked against measurements. Wider or longer cells, or denser k-meshes, moved the energies of ten substitutional solutes in nonmagnetic elemental metals by 0.005 eV (5%) on average, and at most by 0.02. Larger cells weren't tried in compounds. A search with three times the starts and no symmetry changed one of 13 cases drawn at random, none of them an interstitial, by over 0.01 eV. That was Ni in TiN, by 0.06, which can leave its site in several directions. A metal's expansion is an estimate, corrected by the finer mesh's stress and a guessed stiffness, and can differ by 0.05 Å from its relaxed structure's.", "doubts": ["Some of these results are doubtful; see the notes after them."], "segregation_energy_on_the_site_nearest_the_fault's_middle_eV": {"r2SCAN": -1.162, "PBEsol": -1.164, "RPBE": -1.069}, "agreement": "The methods agree on the sign. They span 0.095, or 8% of their mean size.", "sites": [{"height_ang": -0.52, "segregation_energy_eV": {"r2SCAN": -1.162, "PBEsol": -1.164, "RPBE": -1.069}, "r2SCAN": {"without_the_guest": {"neighbours_ang": "2 Al at 2.458, 1 Al at 2.471, 1 Al at 2.496, 1 Ni at 2.552, 1 Al at 2.602, 2 Ni at 2.605, 2 Al at 2.738, 1 Ni at 2.805, 1 Al at 2.982", "bader_charge_e": -1.52}, "neighbours_ang": "1 Ni at 2.456, 2 Ni at 2.497, 1 Al at 2.564, 3 Al at 2.674, 1 Al at 2.723, 2 Al at 2.859, 1 Al at 2.879, 1 Ni at 2.888, 1 Ni at 2.896, 1 Ni at 2.999", "move_off_the_site_ang": 0.21, "bader_charge_e": 1.08, "segregation_on_the_coarser_mesh_eV": -1.148}}, {"height_ang": -1.81, "segregation_energy_eV": {"r2SCAN": -0.381, "PBEsol": -0.424, "RPBE": -0.392}, "r2SCAN": {"without_the_guest": {"neighbours_ang": "3 Al at 2.423, 1 Al at 2.448, 2 Al at 2.476, 1 Al at 2.513, 1 Ni at 2.552, 2 Ni at 2.800, 1 Ni at 2.851", "bader_charge_e": -1.92}, "neighbours_ang": "1 Ni at 2.411, 2 Al at 2.576, 1 Al at 2.587, 3 Al at 2.654, 1 Al at 2.718, 2 Ni at 2.812, 1 Ni at 2.879, 1 Ni at 2.886, 1 Al at 2.956", "move_off_the_site_ang": 0.27, "moment_muB": 0.38, "segregation_on_the_coarser_mesh_eV": -0.383}}, {"height_ang": -2.9, "segregation_energy_eV": {"r2SCAN": -0.199}, "r2SCAN": {"without_the_guest": {"neighbours_ang": "1 Al at 2.462, 1 Al at 2.468, 2 Al at 2.483, 3 Al at 2.491, 1 Al at 2.513, 2 Ni at 2.800, 1 Ni at 2.805, 1 Ni at 2.880, 2 Ni at 2.900", "bader_charge_e": -1.84}, "neighbours_ang": "1 Ni at 2.579, 1 Al at 2.586, 1 Al at 2.591, 1 Al at 2.627, 2 Al at 2.646, 2 Al at 2.652, 2 Ni at 2.670, 1 Al at 2.688, 1 Ni at 2.898, 2 Ni at 2.907", "move_off_the_site_ang": 0.1, "segregation_on_the_coarser_mesh_eV": -0.19}}, {"height_ang": -11.11, "segregation_energy_eV": {"r2SCAN": -0.02}, "r2SCAN": {"without_the_guest": {"neighbours_ang": "6 Al at 2.479, 2 Al at 2.482, 5 Ni at 2.864, 1 Ni at 2.869", "bader_charge_e": -1.94}, "neighbours_ang": "2 Al at 2.585, 6 Al at 2.603, 2 Ni at 2.824, 2 Ni at 2.831, 1 Ni at 2.850, 1 Ni at 2.858", "move_off_the_site_ang": 0.01, "bader_charge_e": 0.84, "moment_muB": 0.93, "segregation_on_the_coarser_mesh_eV": -0.015}}, {"height_ang": -12.29, "role": "the reference", "stands_at_eV": 0.0, "r2SCAN": {"without_the_guest": {"neighbours_ang": "8 Al at 2.480, 6 Ni at 2.864", "bader_charge_e": -1.94}, "neighbours_ang": "2 Al at 2.585, 6 Al at 2.602, 4 Ni at 2.828, 2 Ni at 2.851", "move_off_the_site_ang": 0.0, "bader_charge_e": 0.84, "moment_muB": 0.95}}], "relaxation_volume_at_the_reference_from_the_cell's_pressure_r2SCAN_ang3": 9.5, "clean_fault_r2SCAN": {"energy_mJ_per_m2": 826, "expansion_along_the_normal_ang": 0.14, "volume_for_each_site_ang3": 11.81}, "perfect_crystal_r2SCAN": {"space_group": "Pm-3m (221)", "unstrained_cell_to_which_the_indices_refer": {"a_ang": 2.864, "b_ang": 2.864, "c_ang": 2.864, "alpha": 90.0, "beta": 90.0, "gamma": 90.0}, "bulk_modulus_at_fixed_shape_and_sites_GPa": 176}, "structures_r2SCAN": {"about": "The atoms are those nearest the guest, in Å from it, with z along the fault's normal.", "cell_ang": [[8.1, 0.0, 0.0], [0.0, 9.921, 0.0], [-2.025, -2.5, 24.695]], "at_a_height_of_-0.52_ang": ["Ti 0.000 0.000 0.000", "Ni 0.002 -0.834 2.310", "Ni -2.022 0.974 1.091", "Ni 2.027 0.976 1.086", "Al 0.004 2.552 -0.247", "Al -0.001 -2.664 -0.230", "Al -2.091 -0.864 -1.425", "Al 2.095 -0.859 -1.424", "Al 0.003 0.800 -2.603", "Al -2.087 -1.545 1.192", "Al 2.091 -1.545 1.192", "Al 0.003 1.663 2.351", "Ni -1.967 1.604 -1.378", "Ni 1.973 1.608 -1.380", "Ni 0.003 -1.678 -2.486", "Al -2.008 0.041 3.483", "Al 2.013 0.041 3.482", "Ni 4.053 -0.249 -0.071", "Al 0.002 -3.350 2.324", "Ni 2.017 -3.347 -1.405", "Ni -2.016 -3.352 -1.407", "Ni 0.003 3.295 -2.548", "Al -2.067 3.459 1.208", "Al 2.074 3.459 1.208", "Ni -2.031 -0.039 -3.732", "Ni 2.037 -0.038 -3.734"], "at_the_reference": ["Ti 0.000 0.000 0.000", "Al -0.001 -2.585 -0.005", "Al 0.001 2.585 0.005", "Al -2.115 -0.881 -1.235", "Al -2.115 0.879 1.236", "Al 0.001 0.850 -2.460", "Al -0.001 -0.850 2.460", "Al 2.115 -0.879 -1.236", "Al 2.115 0.881 1.235", "Ni -2.005 1.617 -1.166", "Ni 2.005 -1.617 1.166", "Ni -2.007 -1.618 1.165", "Ni 2.007 1.618 -1.165", "Ni 0.000 -1.644 -2.330", "Ni 0.000 1.644 2.330", "Ni 4.050 0.000 0.000", "Ni 0.000 3.310 -2.365", "Ni 0.000 -3.310 2.365", "Ni -2.038 3.342 1.193", "Ni 2.038 -3.342 -1.193", "Ni -2.038 -3.344 -1.193", "Ni 2.038 3.344 1.193", "Ni -2.037 -0.022 -3.552", "Ni 2.037 0.022 3.552", "Ni -2.038 0.021 3.554", "Ni 2.038 -0.021 -3.554"]}, "notes_on_the_results": {"doubts": ["The guest made whole atomic planes slide, by up to 0.22 Å, which a lone guest couldn't do, so its energy there may be too low.", "In PBEsol the largest moments at the main sites are 0, 0 and 0 μB, unlike r²SCAN's, so its energies are of another magnetic state."]}, "run_times": ["r²SCAN relaxation of the perfect crystal, in the DFT code (2 atoms): 16 s on 8 vCPUs (AMD EPYC).", "a search of a boundary's structures on the learned potential PET-MAD (42 atoms): 54 s on 16 vCPUs (AMD EPYC).", "r²SCAN relaxation of a fault, with single points of it and of the perfect crystal, in the DFT code (42 atoms): 952 s on 16 vCPUs (AMD EPYC).", "a search of a guest's sites and forms on the learned potential PET-MAD (168 atoms): 44 s on 16 vCPUs (Intel Xeon).", "r²SCAN runs of the wide cell without a guest, in the DFT code, 2 runs (168 atoms): 786 to 805 s each on 16 vCPUs (AMD EPYC 9755, Intel Xeon 6975P-C).", "r²SCAN relaxation and single point of a guest at one site, in the DFT code, 5 runs (168 atoms): 1,286 to 4,771 s each on 32 vCPUs (AMD EPYC 9755, Intel Xeon).", "r²SCAN relaxation and single point of a guest at one site, in the DFT code, 5 runs (168 atoms): 78 to 179 s each on one H100.", "PBEsol search for the perfect crystal's volume, in the DFT code (2 atoms): 5 s on 8 vCPUs (AMD EPYC).", "PBEsol single points on r²SCAN's structures, in the DFT code, 2 runs (168 atoms): 51 to 55 s each on one H100.", "PBEsol single points on r²SCAN's structures, in the DFT code (168 atoms): 1,398 s on 16 vCPUs (Intel Xeon).", "RPBE search for the perfect crystal's volume, in the DFT code (2 atoms): 7 s on 8 vCPUs (AMD EPYC).", "RPBE single points on r²SCAN's structures, in the DFT code, 3 runs (168 atoms): 30 to 64 s each on one H100."]}